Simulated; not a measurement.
{"formula": "In2Se5", "space_group": "Cc", "property": "spontaneous polarisation and its reversal", "method": {"name": "r²SCAN+rVV10, with a search for a non-polar structure from which the Berry phase could be followed, at 0 K", "program": "The DFT code, with our own scripts for that search", "known_error": "The error of these figures isn't known, since our tests against measurement counted no such run."}, "notes": ["Of six far references that were found, DFT was given only the nearest two.", "References were sought only in the crystal's primitive cell. An antipolar order that needs a larger cell wasn't tried, and could lie far lower, even below the crystal.", "The search can miss a real ferroelectric, as in our tests it did NaNO₂, which reverses by turning its groups.", "The remaining notes are on the crystal's structure and ground state.", "The gap in r²SCAN+rVV10 is typically 20 to 30% too narrow, by our tests."], "caution": "Some of these results are doubtful; see the notes after them.", "structure": {"cell": {"a": 4.091, "b": 15.516, "c": 12.247, "beta": 93.76}, "sites": [["In", "4a", 0, -0.0025, 0], ["In", "4a", 0.0418, 0.3797, 0.1914], ["Se", "4a", 0.0438, 0.0156, 0.7234], ["Se", "4a", 0.0786, 0.311, 0.6002], ["Se", "4a", 0.405, 0.3442, 0.4496], ["Se", "4a", 0.4629, 0.2765, 0.7476], ["Se", "4a", 0.4907, 0.1058, 0.4704]], "relaxed_in": "r²SCAN+rVV10", "starting_structure": "a guess, made by putting other elements into another crystal's structure, and relaxing or resizing it with learned potentials"}, "values": {"spontaneous_polarisation_μC_per_cm2": null, "switching_barrier_upper_bound_meV_per_atom": null, "polar_well_depth_upper_bound_meV_per_atom": null, "ideal_switching_field_upper_bound_MV_per_cm": null}, "ground_state": {"method": "r²SCAN+rVV10", "program": "dft", "energy_above_hull_meV_per_atom": 19, "magnetic_order": "none"}, "notes_on_the_results": {"notes": ["This run failed a check, so its figures are only in these notes, as calculated, and aren't given as values. The non-polar structure that was found is so distant that, without a firm path to it, it says little of the polar well.", "No polarisation or barrier is given. The reference is a non-polar structure halfway to the reversed crystal, but it has no gap, or one under 0.15 eV, in r²SCAN+rVV10 (whose gaps are usually too narrow). Each atom is taken straight to a nearby place of its kind in the reversed copy, so routes on which a group turns far, and most on which layers slide, aren't tried.", "Relaxed with its symmetry held, the reference has space group C2/c, and came out 334 meV per atom above the crystal.", "With its own axes and origin, it has a = 5.236 Å, b = 12.546 Å, c = 10.707 Å and beta = 92.1°, with In at 4a (0, 0, 0), In at 4e (0, 0.4537, 0.25), Se at 4b (0, 0.5, 0), Se at 4c (0.25, 0.25, 0), Se at 4e (0, 0.0605, 0.25) and Se at 8f (0.1262, 0.2195, 0.6616).", "The reference lies so high that it says little of how firmly the crystal is polar, and no depth is given for the polar well.", "The search found only far references, which take a large shear, or a shift of over 1.2 Å for some atom or 0.56 Å as a root mean square. A real crystal may well not switch by so long a route.", "The remaining notes are on the crystal's structure and ground state.", "An estimate puts this formula's other structure higher. It rests on a stored DFT result in the DFT code's r²SCAN, shifted by a fit to the scale of the DFT code's r²SCAN+rVV10. Only the shift depends on a structure that a learned potential relaxed."]}, "run_times": {"this_property": ["The learned potential PET-OMat, screening of polarisation-switching paths (14 atoms, 6 paths): 48 s on 4 vCPUs (AMD EPYC).", "r²SCAN+rVV10 relaxation, unconverged (14 atoms, 30 k-points, 30 steps): 68 s on 16 vCPUs (AMD EPYC).", "r²SCAN+rVV10 relaxation, 4 runs (14 atoms): from 19 s (60 k-points, 6 steps) to 37 s (30 k-points, 15 steps) on 16 vCPUs (AMD EPYC), summing to 1.8 min.", "r²SCAN+rVV10 single point, 2 runs (14 atoms): 16 s (300 k-points) and 18 s (112 k-points) on 16 vCPUs (AMD EPYC).", "Together these used 58 vCPU-minutes."]}}